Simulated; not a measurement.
{"reaction": "WH2Cp2 + (CH3)2NNH2 → WH(CH3N(CH3)NH)Cp2 + H2", "what": "Protolysis in the gas: the CH3N(CH3)NH of (CH3)2NNH2 takes the place of H on W, and that leaves with its H.", "abbreviations": {"Cp": "cyclopentadienyl, C5H5"}, "about": "One reaction of two uncharged molecules in the gas. The first is a precursor for atomic layer or chemical vapour deposition, a fragment of one or the product of its earlier exchanges, and the other a co-reactant, etchant, by-product or radical that it may meet. Such reactions run where doses overlap, and are only analogues of those on a surface. The reaction was listed by rule, so the same pair may react faster in another way, and its molecules may never have been made. Each is taken as a monomer, though some, such as BH3 and many of Al's, dimerise. Formulas show which atoms are joined, and no multiple bonds.", "method": {"program": "PySCF 2.15.1, in Gaussian basis sets with density fitting. Elements beyond Kr have scalar-relativistic core potentials, and lighter ones no relativity.", "search": "The learned potential OrbMol-v2 searched each molecule's shapes, conformers and spins. It sought the path from random guesses with the bonds half made, and by drawing the free molecules together, and followed each saddle down on both sides. Isomers of one complex are taken to interconvert freely.", "structures": "The lowest few forms of each molecule and the lowest path's saddles were relaxed in ωB97X-D3(BJ), in def2-TZVP with def2-SVP on C and H. So were that path's intermediates, and the reactants' complex and the deepest one where the potential binds them by over 34 kJ/mol, in one whole spin. That functional also gave the harmonic vibrations (by finite differences), the dipoles, the Mayer bond orders and the Hirshfeld charges, whose free atoms are spherical, spin-restricted Hartree–Fock ones.", "energies": "Single points on those structures in def2-TZVPD, with no counterpoise correction. ωB97M-V is the main method, and each molecule has the spin that is lowest in it. Open shells are unrestricted, and so is a singlet saddle, pair's complex or molecule with a partly filled d shell, where ωB97X-D3(BJ) finds that lower. Those states were tested for stability only in that functional, from which the others start. The d⁰ molecules of Cr, Ru and Os were tested too, unless a doubt says otherwise, but are taken as open shells only where all four functionals prefer that by 8 kJ/mol or more, since exact exchange favours it. Other singlet molecules are restricted and untested. r²SCAN has no exact exchange, and usually puts barriers too low. Spin–orbit coupling is left out, but for the levels of free O, OH and halogen atoms, which are from separate first-order PBE0 runs in our DFT code.", "thermal_terms": "Ideal gases at 1 bar, of rigid rotors with unscaled harmonic vibrations, each in one conformer. The entropy of modes under about 100 cm⁻¹ is damped by Grimme's formula. All the methods share these terms.", "rates": "Transition-state theory from the free reactants over each saddle, with Eckart's tunnelling. That is in series with their meeting, as hard spheres 5 Å across, and with the products' parting, by detailed balance with such a meeting (or for a single product, with its falling apart at kT/h). They're forward rates, in the limit of high pressure, with any complex in a steady state. An error of 10 kJ/mol changes one eightfold at 300 °C. The shared entropies' error can be tenfold too, and isn't in the spread."}, "known_errors": ["Against measurements on small molecules, ωB97M-V missed three of our five marks. Its reaction enthalpies are off by 7 kJ/mol on average (8%) in 27 cases with no transition metal, which passed, and by 20 (24%) in 14 with one, which missed. Its 16 rates of abstraction are off threefold on average, which passed. Its 12 other rates are off twentyfold, and their changes between like cases by 106%, which missed. The worst are its only two of transition metals: Ti(NMe2)4 with NH3 is ten million times too slow, for no known reason, and Fe(CO)4 with H2, which changes spin, 20,000 times too fast. Its 20 activation energies are off by 7 kJ/mol (42%), which missed. In that order CCSD(T), which lacks that Ti case, is off by 6%, 16%, elevenfold, eightfold and 21%. Four more cases have no calculated rate. Nearly all the rates are of silanes and germanes, and none is of Mo, W, Ru, Rh or Ir, nor of an exchange between centres, a silylation, an addition to an oxo or a transfer of O.", "In 47 random cases with a rate, most of them small, a separate search from other random starts gave one over ten times higher in 1 (2%), by 300,000 times, and over ten times lower in 2.", "DFT refines only the potential's lowest saddle for a stage, unless that fails. "], "molecules": {"WH2Cp2": {"spin": "singlet", "reacting_bonds": ["W–H 1.70 Å, order 0.90"], "charges_e": ["W +0.17"], "dipole_D": 1.55, "symmetry_number": 2}, "(CH3)2NNH2": {"spin": "singlet", "reacting_bonds": ["H–N 1.01 Å, order 0.99"], "dipole_D": 1.7, "symmetry_number": 1}, "WH(CH3N(CH3)NH)Cp2": {"spin": "singlet", "reacting_bonds": ["W–N 2.04 Å, order 0.98"], "charges_e": ["W +0.31"], "dipole_D": 1.08, "symmetry_number": 1}, "H2": {"spin": "singlet", "reacting_bonds": ["H–H 0.76 Å, order 1.00"], "dipole_D": 0.0, "symmetry_number": 2}}, "reaction_enthalpy_at_298_K_kJ_mol": {"ωB97M-V": 41.5, "PW6B95-D3(BJ)": 38.0, "PBE0-D3(BJ)": 46.7, "r²SCAN-D4": 34.4, "range": "12.3 kJ/mol, 31% of their mean size", "signs": "agree"}, "of_which_zero_point_kJ_mol": -21.7, "reaction_entropy_at_298_K_J_mol_K": -58.3, "ωB97M-V_reaction_free_energy_at_1_bar_kJ_mol": {"100 °C": 63.6, "200 °C": 69.5, "300 °C": 75.1, "400 °C": 80.5}, "paths": [{"whole_spin": "singlet", "tries": 232, "path": "The lowest found. A lower one may exist.", "stages": [{"saddle_between": "the reactants' complex and the products' complex, by descents in DFT", "imaginary_mode_cm-1": "471i", "enthalpy_over_the_free_reactants_at_298_K_kJ_mol": {"ωB97M-V": 265.5, "PW6B95-D3(BJ)": 257.3, "PBE0-D3(BJ)": 258.8, "r²SCAN-D4": 251.3, "range": "14.2 kJ/mol, 5% of their mean size", "signs": "agree"}, "of_which_zero_point_kJ_mol": -5.7, "entropy_at_298_K_J_mol_K": -174.6, "parting": ["W–H 2.36 Å, order 0.78", "H–N 1.06 Å, order 0.78"], "forming": ["W–N 2.23 Å, order 0.40", "H–H 1.54 Å, order 0.24"], "other_bonds_between_the_two": ["W–H 2.43 Å, order 0.14"], "charge_on_the_first_reactants_atoms_e": -0.14, "structure_Å": "W 0.00 0.00 0.00; C 1.87 0.03 -1.37; H 2.56 -0.81 -1.41; C 1.87 1.09 -0.41; H 2.59 1.24 0.39; C 0.78 1.95 -0.75; H 0.53 2.86 -0.23; C 0.18 1.46 -1.98; H -0.68 1.88 -2.49; C 0.87 0.31 -2.36; H 0.61 -0.35 -3.19; C -0.57 -0.75 2.06; H -0.98 -0.04 2.76; C -1.30 -1.70 1.26; H -2.39 -1.75 1.19; C -0.39 -2.48 0.56; H -0.62 -3.22 -0.20; C 0.93 -2.00 0.86; H 1.85 -2.41 0.45; C 0.82 -0.98 1.85; H 1.64 -0.48 2.36; H 0.04 1.67 1.67; H -0.46 -1.09 -1.22; C -4.07 1.68 0.89; H -3.71 2.10 1.84; H -5.06 1.23 1.06; H -4.18 2.50 0.15; N -3.15 0.65 0.43; C -3.57 0.04 -0.81; H -3.70 0.78 -1.63; H -2.82 -0.70 -1.13; H -4.54 -0.47 -0.66; N -1.85 1.21 0.25; H -1.41 1.62 1.13; H -1.90 1.97 -0.43"}]}], "rates": {"°C": [100, 200, 300, 400], "log10_rate_constant_cm3_per_molecule_and_s": {"ωB97M-V": [-52.7, -44.8, -39.6, -35.9], "PW6B95-D3(BJ)": [-51.6, -43.9, -38.8, -35.3], "PBE0-D3(BJ)": [-51.8, -44.1, -39.0, -35.4], "r²SCAN-D4": [-50.7, -43.2, -38.3, -34.8], "range": [2.0, 1.6, 1.3, 1.1]}, "ωB97M-V_log10_chance_per_collision": [-43.2, -35.3, -30.2, -26.5], "ωB97M-V_limited_at_300_°C_by": "a saddle", "ωB97M-V_tunnelling_factor_at_the_highest_saddle": [1.2, 1.1, 1.1, 1.0]}, "run_times": ["search over shapes, conformers and spins, with the learned potential OrbMol-v2, 3 runs (2 to 23 atoms): 12 to 240 s each on 4 vCPUs (AMD EPYC, Intel Xeon).", "ωB97X-D3(BJ) relaxations and vibrations, and single points in four functionals, in PySCF (23 atoms): 2,770 s on 8 vCPUs (Intel Xeon).", "ωB97X-D3(BJ) relaxations and vibrations, and single points in four functionals, in PySCF, 2 runs (2 to 12 atoms): 8 to 291 s each on 4 vCPUs (AMD EPYC).", "search over shapes, conformers and spins, with the learned potential OrbMol-v2 (33 atoms): 463 s on 16 vCPUs (AMD EPYC).", "ωB97X-D3(BJ) relaxations and vibrations, and single points in four functionals, in PySCF (33 atoms): 14,283 s on 16 vCPUs (AMD EPYC).", "search for a reaction's path, with the learned potential OrbMol-v2, 2 runs (35 atoms): 2,983 to 3,887 s each on 16 vCPUs (AMD EPYC).", "ωB97X-D3(BJ) saddle search and vibrations, and single points in four functionals, in PySCF (35 atoms): 10,304 s on 16 vCPUs (AMD EPYC)."]}